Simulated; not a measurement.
{"title": "Ar dissolved in NiSi₂, between its sites and at its vacancies", "series": ["Ar in silicides, at vacancies", "Ar in silicides, between the sites", "Light impurities in NiSi₂, at Ni vacancies", "Light impurities in NiSi₂, at Si vacancies", "Light impurities in NiSi₂, between the sites"], "method": "Plane-wave PAW DFT in VASP 6.6.1, in a neutral periodic cell of the ideal crystal, of fixed size, with no spin–orbit coupling. The supercells have no spin, though PBEsol tested the guest's main structures for a moment. The learned potentials PET-MAD-S 1.6 and PET-OMat-S 1.0 proposed structures and shaped the optimiser's steps, and give none of the values. r²SCAN relaxed them with quicker settings: a coarse 2×2×2 k-mesh, a smearing of 0.2 eV, a cutoff of 400 eV, and softer PAW datasets, some with fewer semicore shells. Those also gave the guest's force constants, by central differences with the host held still. Its final energies are single points at 500 eV, with the recommended or harder datasets, on a 4×4×4 mesh in the coarse mesh's density (Harris's energy), extrapolated from a smearing of 0.1 eV to none. For those each structure was given any symmetry that it had within 0.1 Å, and stretched to those datasets' lattice, which was relaxed at 800 eV. r²SCAN+rVV10, PBEsol and RPBE gave single points at those structures on the coarse mesh, stretched to each one's own lattice (for r²SCAN+rVV10 only to first order, by the pressure), and take r²SCAN's correction for the mesh and its force constants. Each relaxed its own gases and elements.", "search": "Each potential relaxed the guest from starts all over the crystal and within 2.8 Å of each vacancy, and shook the lowest forms. Forms with a neighbour of another element in the vacancy, and the guest at that neighbour's site, were also sought. r²SCAN screened the unlike low ones by single points, and relaxed the likeliest. A lower form can be missed, and the guest meets no other defect or guest. Twenty random cases were searched again, harder and from another seed but with the same potentials. They gave no lower interstitial, and one trap that was 0.04 eV lower. ", "definitions": "A solution energy is that of putting one guest atom in the crystal, in the lowest form found, and is positive where that costs energy. It's static unless it has the zero-point energies, of the guest and the gas alone. At a vacancy the guest may take the empty site or lie beside it, and the removed atom joins its own pure element (face-centred cubic Ni; diamond-cubic Si), so those energies are lower in a crystal that is poor in that element, and the sites are not for one equilibrium. A binding energy is that gained when an interstitial guest meets a vacancy that is already there. A solubility is the guests per host atom in equilibrium with 1 bar of each named gas, for an ideal gas and guests that don't meet. Above about −2 it only says how far the guest's activity must fall for the solution to be dilute, and any compound that the guest forms with the host would cap it. Values at a temperature count the guest's own harmonic vibrations and its equivalent places, but not the host's vibrations, expansion, melting or changes of phase, which can be worth a decade or two. A relaxation volume is the defect's swelling of the crystal at a fixed shape: the rise in the cell's pressure times its volume, over the bulk modulus for an even scaling of the perfect crystal. A free crystal's can differ much where the crystal is anisotropic or its atoms shift under pressure, and a small one even in sign. The strain energy is roughly what the even swelling would release, and hasn't been taken off.", "known_errors": "We found no sound measurement for this sort of guest and host, so these values are unchecked. In tests, a still finer mesh moved solution and binding energies by up to 0.07 eV (6%) in eight cases, harder datasets at 600 eV by up to 0.04 eV (1%) in six, and a self-consistent density moved five solution energies by up to 0.03 eV (1%). Seventeen metals' vacancies were within 3% of a second program's. The fine mesh's own correction can be 0.6 eV (20 to 60%), so the other methods, which borrow it, aren't wholly independent. The cell's size wasn't tested. Relaxation volumes come from the coarse mesh, and were up to 12% off for five interstitials, and probably about 20% for copper's vacancy, though one doubtful test gave 50%.", "host": {"name": "NiSi₂", "structure": "fluorite", "space_group": "Fm-3m (225)", "r²SCAN lattice constants, Å": [5.385, 5.385, 5.385], "r²SCAN bulk modulus, under a uniform stretch with no relaxation, GPa": 159, "supercell": "192 sites, about 15 Å or more from their images", "formation energy, eV per atom": {"r²SCAN": -0.35, "r²SCAN+rVV10": -0.36, "PBEsol": -0.45, "RPBE": -0.31}, "r²SCAN mean Bader charges, e": {"Ni": -1.01, "Si": 0.51}}, "forms": {"as an interstitial": {"solution energy, eV": {"from Ar gas": {"static": {"r²SCAN": 10.38, "r²SCAN+rVV10": 10.27, "PBEsol": 9.24, "RPBE": 9.43}, "with zero-point energies": {"r²SCAN": 10.42, "r²SCAN+rVV10": 10.31, "PBEsol": 9.29, "RPBE": 9.47}}}, "agreement": "r²SCAN, r²SCAN+rVV10, PBEsol and RPBE put the static solution energy from Ar gas from 9.24 to 10.38 eV, a spread of 11% of r²SCAN's value.", "log₁₀ of the solubility in this form": {"under Ar": {"100 °C": {"r²SCAN": -146.5, "r²SCAN+rVV10": -145.1, "PBEsol": -132.3, "RPBE": -133.7}, "400 °C": {"r²SCAN": -83.9, "r²SCAN+rVV10": -83.1, "PBEsol": -76.0, "RPBE": -76.7}, "800 °C": {"r²SCAN": -54.8, "r²SCAN+rVV10": -54.3, "PBEsol": -49.8, "RPBE": -50.3}}}, "r²SCAN's lowest form": {"form": "The guest lies 0.78 Å from the nearest site, which is one of Si. Sites with no atom of their own within 0.7 Å: Si (0.8 Å from the guest), Si (1.9 Å from the guest). An atom of Si (3.0 Å from the guest) lies off the sites, or shares one. An atom of Si (3.0 Å from the guest) lies off the sites, or shares one.", "guest's nearest atoms' distances, Å": {"Ni": [2.35, 2.35, 2.94, 2.94], "Si": [2.91, 2.91, 2.91, 2.91, 2.96, 2.96]}, "guest's Bader charge, e": -0.12, "guest's Bader volume, Å³": 16.0, "quanta of the guest's vibrations, meV": [17, 26, 35], "relaxation volume, Å³": 30.4, "strain energy of the fixed cell, eV": 0.18, "atoms around the guest (x y z from it, Å)": "Ni -1.60 -1.60 -0.60; Ni 1.60 1.60 -0.60; Si 2.80 0.03 0.82; Si 0.03 2.80 0.82; Si -0.03 -2.80 0.82; Si -2.80 -0.03 0.82; Ni -1.42 1.42 2.16; Ni 1.42 -1.42 2.16; Si 0.82 0.82 -2.72; Si -0.82 -0.82 -2.72; Si 0.00 0.00 3.37; Si 0.00 -2.86 -1.85; Si -2.86 0.00 -1.85; Si 2.86 0.00 -1.85; Si 0.00 2.86 -1.85"}, "other low forms": [{"static energy over that form, eV": {"r²SCAN": 0.17, "r²SCAN+rVV10": 0.11, "PBEsol": -0.1, "RPBE": 0.29}, "in r²SCAN": {"form": "The guest lies 2.33 Å from the nearest site, which is one of Si.", "guest's nearest atoms' distances, Å": {"Si": [2.5, 2.5, 2.5, 2.5, 2.5, 2.5, 2.5, 2.5], "Ni": [2.81, 2.81, 2.81, 2.81, 2.81, 2.81]}, "guest's Bader charge, e": -0.45, "guest's Bader volume, Å³": 12.3, "quanta of the guest's vibrations, meV": [37, 37, 37], "relaxation volume, Å³": 26.6, "strain energy of the fixed cell, eV": 0.14, "atoms around the guest (x y z from it, Å)": "Si -1.44 -1.44 -1.44; Si -1.44 1.44 1.44; Si 1.44 -1.44 1.44; Si 1.44 1.44 1.44; Si 1.44 -1.44 -1.44; Si -1.44 1.44 -1.44; Si 1.44 1.44 -1.44; Si -1.44 -1.44 1.44; Ni -2.81 0.00 0.00; Ni 0.00 -2.81 0.00; Ni 0.00 0.00 2.81; Ni 0.00 0.00 -2.81; Ni 0.00 2.81 0.00; Ni 2.81 0.00 0.00"}}, {"static energy over that form, eV": {"r²SCAN": 0.14, "r²SCAN+rVV10": 0.13, "PBEsol": 0.1, "RPBE": 0.12}, "in r²SCAN": {"form": "The guest lies 1.35 Å from the nearest site, which is one of Si. Sites with no atom of their own within 0.7 Å: Si (1.3 Å from the guest), Si (1.3 Å from the guest). An atom of Si (2.7 Å from the guest) lies off the sites, or shares one. An atom of Si (2.7 Å from the guest) lies off the sites, or shares one.", "guest's nearest atoms' distances, Å": {"Ni": [2.17, 2.47], "Si": [2.73, 2.73]}, "guest's Bader charge, e": -0.13, "guest's Bader volume, Å³": 15.8, "quanta of the guest's vibrations, meV": [18, 25, 42], "relaxation volume, Å³": 29.0, "strain energy of the fixed cell, eV": 0.17, "atoms around the guest (x y z from it, Å)": "Ni -1.53 -1.53 0.00; Ni 1.74 1.74 0.00; Si 1.04 1.04 2.31; Si 1.04 1.04 -2.31; Si 0.02 -2.67 -1.39; Si -2.67 0.02 -1.39; Si 0.02 -2.67 1.39; Si -2.67 0.02 1.39; Si 2.93 0.05 1.30; Si 0.05 2.93 1.30; Si 2.93 0.05 -1.30; Si 0.05 2.93 -1.30; Ni -1.29 1.44 2.71; Ni 1.44 -1.29 2.71; Ni 1.44 -1.29 -2.71; Ni -1.29 1.44 -2.71"}}]}, "at the Ni vacancy": {"lone vacancy's formation energy, eV": {"r²SCAN": 2.5, "r²SCAN+rVV10": 2.49, "PBEsol": 2.39, "RPBE": 2.21}, "solution energy, with the making of the vacancy, eV": {"from Ar gas": {"static": {"r²SCAN": 9.52, "r²SCAN+rVV10": 9.44, "PBEsol": 8.87, "RPBE": 8.83}, "with zero-point energies": {"r²SCAN": 9.56, "r²SCAN+rVV10": 9.48, "PBEsol": 8.91, "RPBE": 8.87}}}, "binding energy, eV": {"static": {"r²SCAN": 3.36, "r²SCAN+rVV10": 3.32, "PBEsol": 2.76, "RPBE": 2.8}, "with zero-point energies": {"r²SCAN": 3.36, "r²SCAN+rVV10": 3.33, "PBEsol": 2.77, "RPBE": 2.8}}, "agreement": "r²SCAN, r²SCAN+rVV10, PBEsol and RPBE put the static binding energy from 2.76 to 3.36 eV, a spread of 18% of r²SCAN's value.", "log₁₀ of the vacancies per host atom that would trap half of the guests": {"100 °C": {"r²SCAN": -45.7, "r²SCAN+rVV10": -45.2, "PBEsol": -38.7, "RPBE": -38.1}, "400 °C": {"r²SCAN": -25.4, "r²SCAN+rVV10": -25.1, "PBEsol": -21.6, "RPBE": -21.2}, "800 °C": {"r²SCAN": -16.0, "r²SCAN+rVV10": -15.8, "PBEsol": -13.6, "RPBE": -13.4}}, "in r²SCAN": {"form": "The guest is on a site of Si, 0.25 Å from its centre. An atom of Si (2.7 Å from the guest) stands on a site of Ni.", "guest's nearest atoms' distances, Å": {"Ni": [2.49, 2.49, 2.49], "Si": [2.7, 2.75, 2.75, 2.75, 2.94, 2.94, 2.94]}, "guest's Bader charge, e": -0.17, "guest's Bader volume, Å³": 15.4, "quanta of the guest's vibrations, meV": [24, 26, 26], "relaxation volume, Å³": 24.8, "strain energy of the fixed cell, eV": 0.12, "atoms around the guest (x y z from it, Å)": "Ni -1.60 1.35 1.35; Ni 1.35 -1.60 1.35; Ni 1.35 1.35 -1.60; Si -1.56 -1.56 -1.56; Si 2.74 -0.15 -0.15; Si -0.15 2.74 -0.15; Si -0.15 -0.15 2.74; Si -0.08 -0.08 -2.93; Si -0.08 -2.93 -0.08; Si -2.93 -0.08 -0.08"}}, "at the Si vacancy": {"lone vacancy's formation energy, eV": {"r²SCAN+rVV10": 0.32, "PBEsol": 0.8, "RPBE": 0.68}, "solution energy, with the making of the vacancy, eV": {"from Ar gas": {"static": {"r²SCAN": 6.78, "r²SCAN+rVV10": 6.7, "PBEsol": 6.52, "RPBE": 6.64}, "with zero-point energies": {"r²SCAN": 6.81, "r²SCAN+rVV10": 6.74, "PBEsol": 6.55, "RPBE": 6.68}}}, "binding energy, eV": {"static": {"r²SCAN": 3.85, "r²SCAN+rVV10": 3.9, "PBEsol": 3.52, "RPBE": 3.47}, "with zero-point energies": {"r²SCAN": 3.86, "r²SCAN+rVV10": 3.9, "PBEsol": 3.54, "RPBE": 3.47}}, "log₁₀ of the vacancies per host atom that would trap half of the guests": {"100 °C": {"r²SCAN": -51.5, "r²SCAN+rVV10": -52.1, "PBEsol": -48.2, "RPBE": -46.3}, "400 °C": {"r²SCAN": -28.3, "r²SCAN+rVV10": -28.6, "PBEsol": -26.5, "RPBE": -25.4}, "800 °C": {"r²SCAN": -17.5, "r²SCAN+rVV10": -17.7, "PBEsol": -16.3, "RPBE": -15.6}}, "in r²SCAN": {"form": "The guest is on a site of Si, 0.0 Å from its centre.", "guest's nearest atoms' distances, Å": {"Ni": [2.52, 2.52, 2.52, 2.52], "Si": [2.83, 2.83, 2.83, 2.83, 2.83, 2.83]}, "guest's Bader charge, e": -0.16, "guest's Bader volume, Å³": 15.4, "quanta of the guest's vibrations, meV": [24, 24, 24], "relaxation volume, Å³": 14.3, "strain energy of the fixed cell, eV": 0.04, "atoms around the guest (x y z from it, Å)": "Ni -1.46 -1.46 -1.46; Ni -1.46 1.46 1.46; Ni 1.46 -1.46 1.46; Ni 1.46 1.46 -1.46; Si 2.83 0.00 0.00; Si 0.00 2.83 0.00; Si 0.00 0.00 -2.83; Si 0.00 0.00 2.83; Si 0.00 -2.83 0.00; Si -2.83 0.00 0.00"}}}, "run_times": ["a perfect crystal, relaxed in r²SCAN in VASP, 4 runs (1 to 3 atoms): 63 to 167 s each on 32 vCPUs (AMD EPYC, Intel Xeon).", "a perfect crystal, relaxed in PBEsol in VASP, 3 runs (1 to 3 atoms): 35 to 43 s each on 32 vCPUs (AMD EPYC, Intel Xeon).", "a perfect crystal, relaxed in RPBE in VASP, 3 runs (1 to 3 atoms): 33 to 74 s each on 32 vCPUs (AMD EPYC, Intel Xeon).", "a perfect crystal, relaxed in r²SCAN+rVV10 in VASP, 3 runs (1 to 3 atoms): 77 to 194 s each on 32 vCPUs (AMD EPYC, Intel Xeon).", "a reference gas, relaxed in r²SCAN in VASP, with its vibrations (1 atoms): 55 s on 16 vCPUs (AMD EPYC).", "a reference gas, relaxed in PBEsol in VASP, with its vibrations (1 atoms): 25 s on 16 vCPUs (Intel Xeon).", "a reference gas, relaxed in RPBE in VASP, with its vibrations (1 atoms): 31 s on 16 vCPUs (AMD EPYC).", "a reference gas, relaxed in r²SCAN+rVV10 in VASP, with its vibrations (1 atoms): 80 s on 16 vCPUs (Intel Xeon).", "single points in r²SCAN and r²SCAN+rVV10 in VASP, with Bader charges by critic2, and r²SCAN's levels on the fine mesh, 12 runs (191 to 193 atoms): 4,884 to 17,982 s each on 32 vCPUs (AMD EPYC, Intel Xeon).", "a PBEsol single point in VASP, on the coarse mesh, 12 runs (191 to 193 atoms): 1,613 to 4,953 s each on 16 vCPUs (AMD EPYC, Intel Xeon).", "a RPBE single point in VASP, on the coarse mesh, 12 runs (191 to 193 atoms): 2,512 to 4,806 s each on 16 vCPUs (AMD EPYC, Intel Xeon).", "a search with a learned potential, with no result as it ran out of memory, 5 runs: 33 to 179 s each on 8 vCPUs (AMD EPYC, Intel Xeon).", "a search for forms and paths with the learned potential PET-MAD-S 1.6, which only proposes structures (193 atoms): 1,347 s on 32 vCPUs (Intel Xeon).", "a search for forms and paths with the learned potential PET-OMat-S 1.0, which only proposes structures (193 atoms): 1,136 s on 8 vCPUs (Intel Xeon).", "the choice of the next runs, with any further paths from the learned potential PET-MAD-S 1.6, 8 runs: 3 to 239 s each on 4 vCPUs (AMD EPYC, Intel Xeon).", "a r²SCAN single point in VASP, to screen a proposed structure, 65 runs (191 to 193 atoms): 1,671 to 6,921 s each on 16 vCPUs (AMD EPYC, Intel Xeon).", "a r²SCAN relaxation in VASP, with the guest's force constants, 8 runs (192 to 193 atoms): 4,589 to 16,670 s each on 32 vCPUs (AMD EPYC, Intel Xeon).", "a r²SCAN search for a saddle in VASP, with the guest's force constants and a descent to its ends, 9 runs (193 atoms): 4,072 to 30,437 s each on 32 vCPUs (AMD EPYC, Intel Xeon).", "a r²SCAN search for a saddle in VASP, from an elastic band, with the guest's force constants and a descent to its ends, 3 runs (193 atoms): 9,305 to 11,798 s each on 32 vCPUs (AMD EPYC, Intel Xeon).", "the choice of the next runs, with any further paths from the learned potential PET-MAD-S 1.6, 7 runs: 3 to 545 s each on 16 vCPUs (AMD EPYC 9755, Intel Xeon 6975P-C).", "PBEsol single points in VASP, with and without spin, 4 runs (192 to 193 atoms): 4,713 to 6,689 s each on 16 vCPUs (AMD EPYC, Intel Xeon).", "a search with a learned potential, with no result as it ran out of memory, 2 runs: 79 to 99 s each on 4 vCPUs (AMD EPYC).", "a search for single sites' forms with the learned potential PET-MAD-S 1.6, which only proposes structures, 2 runs (191 atoms): 343 to 388 s each on 16 vCPUs (Intel Xeon).", "a search for single sites' forms with the learned potential PET-OMat-S 1.0, which only proposes structures, 2 runs (191 atoms): 324 to 372 s each on 4 vCPUs (AMD EPYC).", "a r²SCAN relaxation in VASP, 2 runs (191 atoms): 2,583 to 3,665 s each on 32 vCPUs (AMD EPYC, Intel Xeon).", "a search for the guest's forms at a vacancy with the learned potential PET-MAD-S 1.6, which only proposes structures, 4 runs (192 atoms): 283 to 472 s each on 32 vCPUs (AMD EPYC, Intel Xeon).", "a search for the guest's forms at a vacancy with the learned potential PET-OMat-S 1.0, which only proposes structures, 2 runs (192 atoms): 146 to 209 s each on 8 vCPUs (Intel Xeon)."]}